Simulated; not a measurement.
{"material": "amorphous Al₆₃Si₂₃Sr₁₄ oxide", "family": "silicate, aluminate and oxynitride glasses", "design": {"Al": 63, "Mg": 0, "Sr": 14, "La": 0, "Y": 0, "Sc": 0, "Ta": 0, "Ti": 0, "nitrogen": 0}, "nominal_atomic_percent": {"Al": 24.75, "Si": 9.04, "Sr": 5.5, "O": 60.71}, "method": "One small cell of this glass, which a learned potential quenched from the melt. r²SCAN in the DFT code relaxed the atoms without spin, in a cell whose volume the potential had set, and HSE06 was run on the result. A gap lies between a cell's highest filled and lowest empty levels at Γ, so tail and defect states count. The formation energy is from the elements' crystals and O₂ and N₂ molecules, with no correction. The quench is many orders of magnitude faster than any real melt's, and the glass has no hydrogen or pores, so a deposited film may be denser or lighter. This composition may crystallise or unmix when it is really melted.", "check_against_measurements": "None of these values has been checked against measurements.", "atoms_in_the_cell": {"Al": 20, "O": 49, "Si": 7, "Sr": 5}, "shows_crystalline_order": false, "formation_energy_ev_per_atom": -3.127, "r2scan_gap_ev": 4.265, "hse06_gap_ev": 5.34, "relaxation": {"converged": true, "steps": 6, "energy_change_ev": -0.069, "largest_force_left_ev_per_angstrom": 0.047}, "structure_from_the_learned_potential": {"cubic_cell_side_angstrom": 10.241, "positions_angstrom": {"Al": [[1.804, 1.131, 5.625], [5.011, 1.65, 4.68], [0.65, 3.113, 6.9], [9.275, 0.454, 7.779], [0.876, 8.554, 6.835], [2.418, 1.193, 2.935], [5.334, 4.462, 5.176], [8.544, 8.138, 4.876], [7.264, 1.752, 10.189], [9.147, 10.133, 0.536], [7.092, 9.993, 2.764], [3.811, 2.839, 7.309], [1.855, 4.014, 1.862], [9.982, 3.08, 3.953], [9.267, 7.674, 8.952], [6.788, 6.693, 6.932], [6.858, 2.612, 2.902], [2.677, 7.925, 9.521], [7.322, 4.501, 0.118], [10.158, 10.098, 3.244]], "O": [[2.9, 9.85, 2.48], [5.121, 2.894, 6.148], [8.523, 9.643, 3.849], [6.701, 5.252, 5.957], [1.449, 4.482, 0.244], [0.095, 3.955, 8.245], [0.514, 4.223, 2.908], [3.081, 7.386, 3.324], [3.839, 9.292, 9.652], [7.261, 3.139, 9.078], [9.934, 9.1, 8.083], [3.311, 4.946, 2.255], [5.118, 6.688, 7.523], [1.879, 7.889, 0.895], [7.806, 0.515, 6.783], [7.004, 8.307, 5.974], [6.785, 3.125, 1.233], [2.159, 7.888, 7.831], [0.779, 1.326, 4.011], [8.378, 2.592, 3.655], [1.871, 9.676, 5.906], [2.285, 2.678, 6.499], [7.287, 6.065, 1.372], [8.752, 0.917, 9.382], [9.074, 4.664, 0.219], [5.748, 9.564, 8.012], [5.371, 0.128, 5.627], [3.75, 6.572, 9.711], [7.71, 0.553, 1.341], [3.858, 5.431, 4.929], [0.215, 1.377, 6.901], [5.583, 3.364, 3.836], [6.053, 1.034, 3.31], [9.929, 7.83, 5.796], [5.66, 0.963, 10.049], [7.807, 7.025, 8.278], [2.575, 2.434, 1.79], [3.274, 1.431, 4.464], [5.863, 5.27, 9.651], [9.985, 3.667, 5.569], [6.435, 8.43, 2.314], [8.822, 8.435, 0.24], [0.721, 8.51, 3.176], [3.879, 1.412, 8.296], [8.076, 6.913, 3.716], [0.21, 6.453, 9.282], [3.886, 4.29, 8.259], [5.464, 6.228, 3.27], [0.143, 0.353, 1.611]], "Si": [[4.599, 5.67, 8.71], [2.169, 8.437, 2.388], [6.521, 9.823, 6.58], [6.823, 6.869, 2.683], [4.695, 0.224, 8.989], [0.171, 4.84, 9.566], [3.854, 5.94, 3.372]], "Sr": [[9.862, 6.51, 1.813], [4.36, 3.186, 0.345], [3.76, 8.118, 5.875], [7.813, 3.212, 6.745], [6.188, 7.881, 10.061]]}}, "structure_relaxed_by_dft": {"cubic_cell_side_angstrom": 10.241, "positions_angstrom": {"Al": [[1.8, 1.121, 5.625], [5.019, 1.67, 4.667], [0.656, 3.125, 6.904], [9.296, 0.452, 7.794], [0.875, 8.555, 6.849], [2.422, 1.197, 2.929], [5.329, 4.478, 5.173], [8.544, 8.142, 4.869], [7.264, 1.751, 10.182], [9.153, 10.134, 0.539], [7.076, 9.999, 2.749], [3.817, 2.83, 7.296], [1.858, 4.011, 1.851], [9.986, 3.092, 3.954], [9.261, 7.679, 8.968], [6.775, 6.695, 6.944], [6.878, 2.624, 2.899], [2.666, 7.895, 9.519], [7.326, 4.493, 0.11], [10.154, 10.1, 3.228]], "O": [[2.884, 9.853, 2.473], [5.12, 2.9, 6.129], [8.516, 9.631, 3.827], [6.696, 5.257, 5.963], [1.448, 4.502, 0.243], [0.083, 3.958, 8.25], [0.518, 4.216, 2.898], [3.063, 7.397, 3.335], [3.837, 9.271, 9.63], [7.259, 3.138, 9.072], [9.962, 9.103, 8.112], [3.298, 4.969, 2.257], [5.105, 6.693, 7.532], [1.876, 7.887, 0.897], [7.836, 0.503, 6.779], [6.998, 8.298, 5.981], [6.779, 3.117, 1.225], [2.169, 7.873, 7.815], [0.794, 1.319, 4.006], [8.392, 2.581, 3.654], [1.871, 9.663, 5.903], [2.287, 2.681, 6.481], [7.273, 6.062, 1.391], [8.748, 0.919, 9.382], [9.07, 4.678, 0.219], [5.768, 9.561, 8.007], [5.403, 0.147, 5.616], [3.736, 6.54, 9.723], [7.705, 0.556, 1.336], [3.844, 5.435, 4.934], [0.221, 1.382, 6.902], [5.594, 3.379, 3.83], [6.048, 1.053, 3.291], [9.907, 7.848, 5.819], [5.653, 0.96, 10.038], [7.802, 7.026, 8.282], [2.599, 2.437, 1.785], [3.28, 1.423, 4.467], [5.875, 5.27, 9.637], [9.994, 3.677, 5.569], [6.43, 8.424, 2.33], [8.811, 8.435, 0.251], [0.703, 8.506, 3.167], [3.883, 1.383, 8.254], [8.057, 6.895, 3.737], [0.213, 6.46, 9.266], [3.904, 4.275, 8.26], [5.452, 6.226, 3.285], [0.144, 0.373, 1.611]], "Si": [[4.604, 5.665, 8.716], [2.147, 8.446, 2.387], [6.538, 9.823, 6.583], [6.811, 6.869, 2.698], [4.702, 0.206, 8.98], [0.168, 4.856, 9.568], [3.835, 5.953, 3.38]], "Sr": [[9.845, 6.473, 1.856], [4.384, 3.164, 0.352], [3.761, 8.135, 5.884], [7.83, 3.24, 6.757], [6.183, 7.87, 10.089]]}}, "run_times": ["a learned potential's quench at 7 K/ps in LAMMPS, 4 melts to a run, 4 runs (397 to 402 atoms): 3,477 to 3,517 s each on 4 vCPUs (AMD EPYC).", "a learned potential's quench of 6 small cells in LAMMPS (79 atoms): 231 s on 4 vCPUs (AMD EPYC).", "r²SCAN relaxation, 6 runs (79 to 82 atoms): 19 to 136 s each on 16 vCPUs (AMD EPYC, Intel Xeon).", "r²SCAN single point, 6 runs (79 to 82 atoms): 5 to 24 s each on 16 vCPUs (AMD EPYC, Intel Xeon).", "HSE06 single point, 6 runs (79 to 82 atoms): 10 to 67 s each on 16 vCPUs (AMD EPYC, Intel Xeon)."]}